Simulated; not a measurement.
{"material": "I-42d ZnGeAs₂(110) on Fm-3m Mg₂Ge(110)", "family": "junctions of semiconductors and insulators", "design": {"substrate": "Mg2Ge", "film": "ZnGeAs2", "fit": 1}, "method": "One abrupt interface between two stoichiometric slabs in vacuum, at 0 K, with the film strained to the substrate. Indices are on the axes of each space group's standard setting. Each crystal was relaxed beforehand in r²SCAN+rVV10 in VASP. The learned potential PET-MAD ranked its faces and endings, and with D3 chose the arrangement, and but for magnetic metals and some other magnets set the film's thinning and inner displacements and each slab's far face, which DFT holds as they are. r²SCAN+rVV10 in our DFT code (PAW, 480 eV, dipole correction) relaxed up to 6 Å on each side of the interface, and the same atoms of each slab alone, for up to three pairs of endings. The values are those of the pair with the highest work of separation less the cost of its two cuts, which is the potential's less what the bare slabs gain in DFT. Band edges are those of the unstrained bulk crystals in HSE06, plus any spin–orbit shift from r²SCAN in VASP, lined up by the atoms' potentials in each slab's middle, and followed to the interface along any field there.", "check_against_measurements": {"summary": "The valence offsets were compared with published measurements on 103 pairs, whatever face was measured, and the conduction offsets on 40, many of them derived from measured gaps. They were 0.91 and 0.93 eV off (root mean square). Half of the valence offsets were within 0.38 eV, but 19 missed by over 1 eV, and the worst by 3.9 eV. Sorted afterwards, those with a face that is said to be made neutral by a partly filled plane, or with a warning of a field, did no better than predicting no change, and those with a gap of over 6 eV were about 1.2 eV off. The work and the dipole are unchecked. About a fifth of the library was added after this comparison: most of its magnets, ordered alloys and semimetals, every crystal of over 24 atoms, and those with Pr, Nd or a noble gas.", "properties": {"valence offset": {"bar": "missed, with a mean error in a change of 0.92 eV, against a bar of 0.35 and 1.76 for predicting no change", "least_change_taken_as_resolved": "0.95 eV"}, "conduction offset": {"bar": "missed, with a mean error in a change of 0.70 eV, against a bar of 0.35 and 1.42 for predicting no change", "least_change_taken_as_resolved": "0.95 eV"}}}, "known_limit": "Our DFT code often warns that a k-mesh, which is shifted off Γ, lacks the crystal's symmetry. For 107 bulk crystals with that warning, the HSE06 gaps were within 0.1 eV of VASP's. Its effect on the slabs is untested.", "warnings": ["Nothing tests how far the two crystals would react in time, or whether this interface could be grown. Other faces, endings or oxygen contents can give very different values."], "substrate": {"formula": "Mg2Ge", "space_group": "Fm-3m", "lattice_lengths_A": [6.343, 6.343, 6.343], "face": "(110)", "cells_in_the_ending": 1, "outer_planes_before_relaxing": "Mg₂Ge, Mg₂Ge at 2.2 Å", "on_the_relaxed_bare_face": "each element's outermost atom lies at a depth of 0.0 Å for Ge and 0.1 Å for Mg", "hse06_gap_eV": 0.42, "r2scan_rvv10_gap_without_spin_orbit_coupling_eV": 0.39, "spin_orbit_coupling_included": true, "bare_ionisation_energy_eV": 4.12, "bare_electron_affinity_eV": 3.7}, "film": {"formula": "ZnGeAs2", "space_group": "I-42d", "lattice_lengths_A": [5.655, 5.655, 11.166], "face": "(110)", "cells_in_the_ending": 1, "outer_planes_before_relaxing": "ZnGeAs₂, ZnGeAs₂ at 2.0 Å", "on_the_relaxed_bare_face": "each element's outermost atom lies at a depth of 0.0 Å for As, 0.8 Å for Ge and 0.8 Å for Zn", "note": "The lattice lengths are the unstrained crystal's, and the bare levels the strained film's.", "hse06_gap_eV": 1.02, "r2scan_rvv10_gap_without_spin_orbit_coupling_eV": 0.65, "spin_orbit_coupling_included": true, "bare_ionisation_energy_eV": 5.09, "bare_electron_affinity_eV": 4.07}, "fit": "2 cells of ZnGeAs₂(110) on 3 of Mg₂Ge(110), with [1-10] along [1-1-2], in 85.3 Å² and 186 atoms; the film is strained by −1.6% and −2.9% in the plane and +1.3% along its normal", "values": {"valence_offset_eV": -0.24, "conduction_offset_eV": 0.36, "work_of_separation_J_per_m2": 1.3, "shortest_distance_across_A": 2.5, "interface_dipole_eV": 0.72, "alignment": "straddling (type I), with the lower conduction edge in Mg₂Ge and the higher valence edge in Mg₂Ge"}, "standard_errors": {}, "definitions": {"valence_offset_eV": "The film's valence edge less the substrate's.", "conduction_offset_eV": "The film's conduction edge less the substrate's.", "work_of_separation_J_per_m2": "The energy to part the interface into two relaxed slabs, with the film still strained.", "shortest_distance_across_A": "The shortest distance between an atom of the substrate and one of the film.", "interface_dipole_eV": "How far joining raises the film's levels against the substrate's, from where a common vacuum level puts them."}, "search": ["the learned potential PET-MAD, with D3's dispersion, relaxed 32 placings, and has a work of separation of 1.42 J/m² for this one", "Mg₂Ge ends, before relaxing and in one cell of its face, in Mg₂Ge, Mg₂Ge at 2.2 Å", "ZnGeAs₂ ends, before relaxing and in one cell of its face, in ZnGeAs₂, ZnGeAs₂ at 2.0 Å"], "other_endings": [], "bonding": "shortest distance across 2.50 Å (Zn–Ge, the film's atom first); contacts within 1.17 times their covalent radii and 0.7 Å of both atoms' shortest: Zn–Ge 2.3 per nm² at 2.50–2.56 Å, As–Ge 2.3 per nm² at 2.50–2.57 Å, As–Mg 8.2 per nm² at 2.67–2.90 Å, Ge–Mg 4.7 per nm² at 2.79–2.90 Å, Zn–Mg 2.3 per nm² at 2.82–2.96 Å", "structure": {"cell_A": [[4.485, 6.342, 0.0], [-8.97, 6.342, 0.0], [0.0, 0.0, 60.48]], "symbols": "Mg Mg Ge Mg Mg Ge Mg Mg Ge Mg Mg Ge Mg Mg Ge Mg Mg Ge Mg Mg Ge Mg Mg Ge Mg Mg Ge Mg Mg Ge Mg Mg Ge Mg Mg Ge Mg Mg Ge Mg Mg Ge Mg Mg Ge Mg Mg Ge Mg Mg Ge Mg Mg Ge Mg Mg Ge Mg Mg Ge Mg Mg Ge Mg Mg Ge Mg Mg Ge Mg Mg Ge Mg Mg Ge Mg Mg Ge Mg Mg Ge Mg Mg Ge Mg Mg Ge Mg Mg Ge As Zn Ge As As Zn Ge As As Zn Ge As As Zn Ge As As Zn Ge As As Zn Ge As As Zn Ge As As Zn Ge As As Zn Ge As As Zn Ge As As Zn Ge As As Zn Ge As As Zn Ge As As Zn Ge As As Zn Ge As As Zn Ge As As Zn Ge As As Zn Ge As As Zn Ge As As Zn Ge As As Zn Ge As As Zn Ge As As Zn Ge As As Zn Ge As", "substrate_atoms": 90, "positions_from_the_learned_potential_A": [[-4.48, 10.97, 7.84], [-4.48, 8.06, 7.84], [-2.24, 9.51, 7.74], [-2.24, 7.95, 9.99], [-2.24, 11.07, 9.99], [-4.48, 6.34, 9.96], [-4.48, 11.1, 12.26], [-4.48, 7.93, 12.26], [-2.24, 9.51, 12.26], [-2.24, 7.93, 14.5], [-6.73, 4.76, 14.5], [-4.48, 6.34, 14.5], [-4.48, 11.1, 16.74], [-4.48, 7.93, 16.74], [-2.24, 9.51, 16.74], [-2.24, 7.93, 18.98], [-2.24, 11.1, 18.98], [-4.48, 6.34, 18.98], [-4.48, 11.1, 21.23], [-4.48, 7.93, 21.23], [-2.24, 9.51, 21.23], [-2.25, 7.93, 23.45], [-2.26, 11.11, 23.45], [-4.5, 6.34, 23.41], [-4.48, 11.06, 25.75], [-4.46, 7.92, 25.59], [-2.26, 9.56, 25.67], [-2.35, 7.94, 27.79], [-6.65, 4.83, 28.04], [-4.41, 6.27, 27.71], [0.0, 4.63, 7.84], [0.0, 1.71, 7.84], [-6.73, 9.51, 7.74], [-6.73, 7.95, 9.99], [2.24, 4.73, 9.99], [0.0, 0.0, 9.96], [-0.0, 4.76, 12.26], [0.0, 1.59, 12.26], [2.24, 3.17, 12.26], [-6.73, 7.93, 14.5], [2.24, 4.76, 14.5], [0.0, 0.0, 14.5], [-0.0, 4.76, 16.74], [0.0, 1.59, 16.74], [2.24, 3.17, 16.74], [-6.73, 7.93, 18.98], [2.24, 4.76, 18.98], [0.0, 0.0, 18.98], [-0.0, 4.76, 21.23], [0.0, 1.59, 21.23], [2.24, 3.17, 21.23], [-6.75, 7.94, 23.48], [2.27, 4.75, 23.48], [0.0, 0.0, 23.5], [-0.03, 4.7, 25.63], [0.02, 1.62, 25.79], [-6.72, 9.51, 25.76], [-6.22, 8.04, 28.08], [2.02, 4.72, 28.02], [4.28, 6.34, 27.89], [-4.48, 4.63, 7.84], [0.0, 8.06, 7.84], [-2.24, 3.17, 7.74], [-2.24, 1.61, 9.99], [-2.24, 4.73, 9.99], [0.0, 6.34, 9.96], [-4.48, 4.76, 12.26], [-0.0, 7.93, 12.26], [-2.24, 3.17, 12.26], [2.24, 7.93, 14.5], [-2.24, 4.76, 14.5], [0.0, 6.34, 14.5], [-4.48, 4.76, 16.74], [-0.0, 7.93, 16.74], [-2.24, 3.17, 16.74], [2.24, 7.93, 18.98], [-2.24, 4.76, 18.98], [0.0, 6.34, 18.98], [-4.48, 4.76, 21.23], [-0.0, 7.93, 21.23], [-2.24, 3.17, 21.23], [-2.22, 1.57, 23.47], [-2.25, 4.76, 23.45], [0.0, 6.34, 23.47], [-4.48, 4.73, 25.61], [-0.03, 7.99, 25.66], [-2.24, 3.12, 25.68], [2.13, 7.99, 28.08], [-2.2, 4.78, 27.78], [-0.02, 6.38, 27.81], [-2.1, 9.75, 52.74], [-4.16, 8.9, 51.9], [0.29, 5.56, 51.9], [2.4, 6.53, 52.47], [-1.08, 6.73, 50.31], [-1.24, 9.15, 50.48], [-3.34, 5.9, 50.34], [-3.4, 3.5, 50.27], [2.26, 6.66, 48.29], [-0.02, 5.9, 48.26], [-4.53, 9.06, 48.28], [-2.25, 9.84, 48.31], [-3.37, 3.5, 46.27], [-3.4, 5.9, 46.26], [-1.15, 9.07, 46.26], [-1.13, 6.68, 46.26], [-2.25, 9.85, 44.24], [-4.52, 9.08, 44.23], [-0.03, 5.9, 44.24], [2.24, 6.68, 44.23], [-1.12, 6.67, 42.22], [-1.16, 9.07, 42.21], [-3.4, 5.9, 42.21], [-3.37, 3.5, 42.21], [2.24, 6.67, 40.19], [-6.76, 5.9, 40.18], [-4.52, 9.07, 40.19], [-2.25, 9.85, 40.18], [-3.37, 3.5, 38.16], [-3.4, 5.9, 38.16], [-1.15, 9.07, 38.16], [-1.13, 6.68, 38.15], [-2.25, 9.85, 36.14], [-4.52, 9.08, 36.13], [-0.03, 5.9, 36.14], [2.24, 6.68, 36.13], [-1.13, 6.68, 34.11], [-1.14, 9.07, 34.13], [-3.4, 5.89, 34.1], [-3.36, 3.49, 34.1], [2.25, 6.7, 32.09], [-6.82, 5.82, 32.14], [-4.49, 9.02, 32.11], [-2.21, 9.79, 32.1], [-3.24, 3.42, 29.99], [-3.46, 5.96, 29.99], [-1.2, 9.26, 29.93], [-1.1, 6.77, 30.03], [0.14, 3.41, 52.74], [-1.92, 2.55, 51.9], [-6.44, 5.56, 51.9], [-4.33, 6.53, 52.47], [-7.8, 6.73, 50.31], [1.01, 2.8, 50.48], [3.39, 5.9, 50.34], [-5.64, 9.84, 50.27], [-4.47, 6.66, 48.29], [-6.75, 5.9, 48.26], [-2.28, 2.71, 48.28], [-0.0, 3.5, 48.31], [-5.61, 9.85, 46.27], [3.33, 5.9, 46.26], [1.09, 2.73, 46.26], [-7.86, 6.68, 46.26], [-0.01, 3.5, 44.24], [-2.28, 2.73, 44.23], [-6.76, 5.9, 44.24], [-4.49, 6.68, 44.23], [-7.85, 6.67, 42.22], [1.08, 2.73, 42.21], [3.33, 5.9, 42.21], [-5.62, 9.85, 42.21], [-4.49, 6.67, 40.19], [-0.03, 5.9, 40.18], [-2.28, 2.73, 40.19], [-0.01, 3.51, 40.18], [-5.61, 9.85, 38.16], [3.33, 5.9, 38.16], [1.09, 2.73, 38.16], [-7.86, 6.68, 38.15], [-0.01, 3.5, 36.14], [-2.28, 2.73, 36.13], [-6.76, 5.9, 36.14], [-4.49, 6.68, 36.13], [-7.87, 6.7, 34.12], [1.1, 2.75, 34.13], [3.32, 5.89, 34.11], [-5.6, 9.83, 34.11], [-4.53, 6.61, 32.07], [-0.04, 5.93, 32.07], [-2.2, 2.77, 32.09], [0.06, 3.54, 32.1], [-5.52, 9.75, 30.07], [3.57, 5.82, 30.3], [0.93, 2.9, 29.91], [-7.65, 6.74, 29.93]], "relaxed_positions_A": [[-4.48, 10.97, 7.84], [-4.48, 8.06, 7.84], [-2.24, 9.51, 7.74], [-2.24, 7.95, 9.99], [-2.24, 11.07, 9.99], [-4.48, 6.34, 9.96], [-4.48, 11.1, 12.26], [-4.48, 7.93, 12.26], [-2.24, 9.51, 12.26], [-2.24, 7.93, 14.5], [-6.73, 4.76, 14.5], [-4.48, 6.34, 14.5], [-4.48, 11.1, 16.74], [-4.48, 7.93, 16.74], [-2.24, 9.51, 16.74], [-2.24, 7.93, 18.98], [-2.24, 11.1, 18.98], [-4.48, 6.34, 18.98], [-4.48, 11.1, 21.23], [-4.48, 7.93, 21.23], [-2.24, 9.51, 21.23], [-2.24, 7.93, 23.44], [-2.27, 11.11, 23.45], [-4.49, 6.34, 23.41], [-4.47, 11.06, 25.76], [-4.45, 7.91, 25.59], [-2.25, 9.56, 25.66], [-2.34, 7.92, 27.77], [-6.63, 4.81, 28.04], [-4.4, 6.27, 27.71], [0.0, 4.63, 7.84], [0.0, 1.71, 7.84], [-6.73, 9.51, 7.74], [-6.73, 7.95, 9.99], [2.24, 4.73, 9.99], [0.0, 0.0, 9.96], [0.0, 4.76, 12.26], [0.0, 1.59, 12.26], [2.24, 3.17, 12.26], [-6.73, 7.93, 14.5], [2.24, 4.76, 14.5], [0.0, 0.0, 14.5], [0.0, 4.76, 16.74], [0.0, 1.59, 16.74], [2.24, 3.17, 16.74], [-6.73, 7.93, 18.98], [2.24, 4.76, 18.98], [0.0, 0.0, 18.98], [0.0, 4.76, 21.23], [0.0, 1.59, 21.23], [2.24, 3.17, 21.23], [-6.75, 7.93, 23.47], [2.27, 4.76, 23.49], [0.0, 0.0, 23.5], [-0.03, 4.71, 25.65], [0.03, 1.63, 25.79], [-6.72, 9.52, 25.76], [-6.2, 8.05, 28.08], [2.02, 4.72, 28.03], [4.28, 6.35, 27.91], [-4.48, 4.63, 7.84], [0.0, 8.06, 7.84], [-2.24, 3.17, 7.74], [-2.24, 1.61, 9.99], [-2.24, 4.73, 9.99], [0.0, 6.34, 9.96], [-4.48, 4.76, 12.26], [0.0, 7.93, 12.26], [-2.24, 3.17, 12.26], [2.24, 7.93, 14.5], [-2.24, 4.76, 14.5], [0.0, 6.34, 14.5], [-4.48, 4.76, 16.74], [0.0, 7.93, 16.74], [-2.24, 3.17, 16.74], [2.24, 7.93, 18.98], [-2.24, 4.76, 18.98], [0.0, 6.34, 18.98], [-4.48, 4.76, 21.23], [0.0, 7.93, 21.23], [-2.24, 3.17, 21.23], [-2.22, 1.57, 23.47], [-2.25, 4.76, 23.45], [0.01, 6.34, 23.48], [-4.47, 4.73, 25.61], [-0.03, 7.99, 25.67], [-2.24, 3.12, 25.68], [2.12, 7.99, 28.09], [-2.2, 4.78, 27.79], [-0.03, 6.38, 27.83], [-2.1, 9.74, 52.77], [-4.16, 8.88, 51.93], [0.28, 5.54, 51.93], [2.4, 6.51, 52.5], [-1.08, 6.71, 50.33], [-1.24, 9.13, 50.51], [-3.34, 5.89, 50.36], [-3.4, 3.48, 50.3], [2.26, 6.64, 48.32], [-0.02, 5.89, 48.29], [-4.53, 9.04, 48.31], [-2.25, 9.82, 48.34], [-3.37, 3.49, 46.3], [-3.4, 5.89, 46.29], [-1.16, 9.06, 46.29], [-1.13, 6.66, 46.29], [-2.25, 9.83, 44.27], [-4.52, 9.06, 44.26], [-0.04, 5.89, 44.27], [2.24, 6.66, 44.26], [-1.13, 6.66, 42.24], [-1.16, 9.06, 42.24], [-3.4, 5.89, 42.24], [-3.37, 3.49, 42.23], [2.24, 6.66, 40.22], [-6.76, 5.89, 40.21], [-4.52, 9.06, 40.22], [-2.25, 9.84, 40.21], [-3.37, 3.49, 38.19], [-3.4, 5.89, 38.18], [-1.16, 9.06, 38.19], [-1.13, 6.66, 38.18], [-2.25, 9.83, 36.16], [-4.52, 9.06, 36.16], [-0.04, 5.89, 36.16], [2.24, 6.66, 36.15], [-1.13, 6.68, 34.14], [-1.14, 9.07, 34.16], [-3.41, 5.87, 34.12], [-3.36, 3.48, 34.12], [2.24, 6.7, 32.11], [-6.84, 5.82, 32.16], [-4.48, 9.01, 32.13], [-2.21, 9.79, 32.12], [-3.26, 3.43, 30.01], [-3.46, 5.97, 30.01], [-1.21, 9.25, 29.96], [-1.1, 6.77, 30.06], [0.14, 3.4, 52.77], [-1.92, 2.54, 51.93], [-6.44, 5.54, 51.93], [-4.33, 6.51, 52.5], [-7.8, 6.71, 50.33], [1.0, 2.79, 50.51], [3.39, 5.89, 50.36], [-5.65, 9.82, 50.3], [-4.47, 6.64, 48.32], [-6.75, 5.89, 48.29], [-2.29, 2.7, 48.31], [-0.01, 3.48, 48.34], [-5.61, 9.83, 46.3], [3.33, 5.89, 46.29], [1.09, 2.72, 46.29], [-7.86, 6.66, 46.29], [-0.01, 3.49, 44.27], [-2.28, 2.72, 44.26], [-6.76, 5.89, 44.27], [-4.49, 6.66, 44.26], [-7.85, 6.66, 42.24], [1.08, 2.72, 42.24], [3.33, 5.89, 42.24], [-5.62, 9.83, 42.23], [-4.49, 6.66, 40.22], [-0.04, 5.89, 40.21], [-2.28, 2.72, 40.22], [-0.01, 3.49, 40.21], [-5.61, 9.83, 38.19], [3.33, 5.89, 38.18], [1.09, 2.72, 38.19], [-7.86, 6.66, 38.18], [-0.01, 3.49, 36.16], [-2.28, 2.72, 36.16], [-6.76, 5.89, 36.16], [-4.49, 6.66, 36.15], [-7.87, 6.69, 34.15], [1.1, 2.74, 34.15], [3.33, 5.88, 34.13], [-5.59, 9.82, 34.13], [-4.54, 6.61, 32.09], [-0.04, 5.93, 32.1], [-2.2, 2.77, 32.11], [0.06, 3.54, 32.14], [-5.56, 9.75, 30.1], [3.57, 5.83, 30.31], [0.9, 2.9, 29.95], [-7.64, 6.76, 29.93]], "largest_force_eV_per_A": 0.039}, "run_times": ["structure search with the learned potential PET-MAD and D3 (186 atoms): 341 s on 16 vCPUs (AMD EPYC).", "r²SCAN+rVV10 potentials and edges of a bulk crystal in our DFT code, 2 runs (3 to 8 atoms): 4 to 7 s each on 16 vCPUs (AMD EPYC, Intel Xeon).", "HSE06 band edges of a bulk crystal in our DFT code, 2 runs (3 to 8 atoms): 9 to 28 s each on 16 vCPUs (AMD EPYC, Intel Xeon).", "r²SCAN+rVV10 relaxation of a slab in our DFT code, 3 runs (90 to 186 atoms): 44 to 572 s each on 16 vCPUs (AMD EPYC, Intel Xeon).", "r²SCAN+rVV10 single point of a slab in our DFT code, 3 runs (90 to 186 atoms): 49 to 396 s each on 16 vCPUs (AMD EPYC, Intel Xeon)."]}